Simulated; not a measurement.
{"material": "I4₁md NbAs(001) on Pnna GeAsSe(001)", "family": "metals on semiconductors and insulators", "design": {"substrate": "GeAsSe", "film": "NbAs", "fit": 1}, "method": "One abrupt interface between two stoichiometric slabs in vacuum, at 0 K, with the film strained to the substrate. The bulk runs that line the slabs up are on that build too, but HSE06's edges are from an earlier one, and keep the places that they have there against the middle of r²SCAN+rVV10's gap. Indices are on the axes of each space group's standard setting. Each crystal was relaxed beforehand in r²SCAN+rVV10 in VASP. The learned potential PET-MAD ranked its faces and endings, and with D3 chose the arrangement, and but for magnetic metals and some other magnets set the film's thinning and inner displacements and each slab's far face, which DFT holds as they are. On earlier builds of our DFT code (PAW, 480 eV, dipole correction), r²SCAN+rVV10 first relaxed up to 6 Å on each side of the interface, and the same atoms of each slab alone, for up to three pairs of endings. The reported pair is the one that then had the highest work of separation less the cost of its two cuts, which is the potential's less what the bare slabs gain in DFT. The (001) of NbAs is cut with its metal outermost. Wherever its bare slab's outer plane isn't yet wholly of As, the method starts that slab again with its outer bilayer slid and turned over, so that each Nb lies over an atom of As in the next bilayer, and each As over one of Nb. The film is then joined to the substrate again. PET-MAD, with D3, tries 48 placings of the two relaxed slabs as rigid bodies, and r²SCAN+rVV10 relaxes the best. That cell ends 0.09 J/m² above the first, so the first is reported. In the reported joined cell, NbAs's outer plane is still wholly of Nb. The other bare slab is the search's own, and may not be its lowest. Band edges are those of the unstrained bulk crystals in HSE06, plus any spin–orbit shift, lined up by the atoms' potentials in each slab's middle, and followed to the interface along any field there. The spin–orbit shifts of GeAsSe are from r²SCAN in VASP.", "check_against_measurements": {"summary": "The barriers were compared with published measurements on 249 pairs, whatever face was measured and with a pair's two barriers related by its measured gap, and were 0.45 eV off for electrons and 0.53 for holes (root mean square), with the largest misses on wide gaps. Their differences between two substrates under one metal beat predicting none, though for electrons only narrowly without the gaps of over 5 eV, but those between two metals on one substrate didn't: they were 0.44 eV off against 0.38, though 70% of those measured at 0.2 eV or more had the right sign. The works were compared with those of 62 pairs, mostly from liquid drops on ceramics or glass and then raised by 28% (the median by which the solid metals' calculated surface energies exceed their liquids' measured surface tensions), and were 0.76 J/m² too high on average, most of all on nitrides, SiC and diamond, and their differences were worse than predicting none (1.04 against 0.54 J/m²). The dipole is unchecked. Where two metals' barriers were calculated to differ by 0.65 eV or more, the measured difference was typically a third of that, so a ranking of metals is the calculation's, and may not hold in real contacts. The 25 electron barriers that were calculated at 0.6 eV or less, with 1.5 eV or more for holes, were 0.5 eV too low on average. About a fifth of the library was added after this comparison: most of its magnets, ordered alloys and semimetals, every crystal of over 24 atoms, and those with Pr, Nd or a noble gas. Eleven electron barriers with those metals, seven of them Cr's, were then 0.77 eV off, or 0.43 without Cr on BN, which was 2.2 eV too low. Three more were stopped unfinished.", "properties": {"electron barrier": {"bar": "missed, with an error in a change of substrate of 0.63 eV, against a bar of 0.40 and 1.31 for predicting no change", "least_change_taken_as_resolved": "0.65 eV"}, "hole barrier": {"bar": "missed, with an error in a change of substrate of 0.80 eV, against a bar of 0.40 and 1.71 for predicting no change", "least_change_taken_as_resolved": "0.8 eV"}}, "failed": {"a barrier's change between two metals on one substrate": "an error of 0.44 eV, against a bar of 0.40 and 0.38 for predicting no change", "work of separation": "an error in a change of 1.04 J/m², against a bar of 0.45 and 0.54 for predicting no change"}}, "known_limit": "Against measurements of liquid metals on crystals with a gap, this method's works of separation did worse than predicting no change. They are those of ideal, clean faces, and can be many times the measured ones, above all on diamond, SiC and nitrides.", "warnings": ["Nothing tests how far the two crystals would react in time, or whether this interface could be grown. Other faces, endings or oxygen contents can give very different values."], "caution": "Some of these results are doubtful; see the notes after them.", "substrate": {"formula": "GeAsSe", "space_group": "Pnna", "lattice_lengths_A": [5.091, 10.189, 11.843], "face": "(001)", "cells_in_the_ending": 1, "outer_planes_before_relaxing": "As₂Se₂, Ge₃ at 1.6 Å, Ge at 1.8 Å", "on_the_relaxed_bare_face": "each element's outermost atom lies at a depth of 0.0 Å for Se, 0.3 Å for As and 1.5 Å for Ge", "hse06_gap_eV": 2.21, "r2scan_rvv10_gap_without_spin_orbit_coupling_eV": 1.83, "spin_orbit_coupling_included": true, "bare_ionisation_energy_eV": 6.01, "bare_electron_affinity_eV": 3.8}, "film": {"formula": "NbAs", "space_group": "I4_1md", "lattice_lengths_A": [3.454, 3.454, 11.718], "face": "(001)", "cells_in_the_ending": 1, "outer_planes_before_relaxing": "Nb, As at 1.0 Å, Nb at 2.9 Å", "on_the_relaxed_bare_face": "each element's outermost atom lies at a depth of 0.0 Å for As and 1.0 Å for Nb", "note": "The lattice lengths are the unstrained crystal's, and the bare levels the strained film's.", "bare_work_function_eV": 4.43}, "fit": "9 cells of NbAs(001) on 2 of GeAsSe(001), with [010] along [100], in 103.7 Å² and 168 atoms; the film is strained by −1.7% and −1.7% in the plane and +1.9% along its normal", "values": {"electron_barrier_eV": null, "hole_barrier_eV": null, "work_of_separation_J_per_m2": 0.43, "shortest_distance_across_A": null, "interface_dipole_eV": null}, "standard_errors": {}, "definitions": {"electron_barrier_eV": "The substrate's conduction edge less the Fermi level.", "hole_barrier_eV": "The Fermi level less the substrate's valence edge.", "work_of_separation_J_per_m2": "The energy to part the interface into two relaxed slabs, with the film still strained.", "shortest_distance_across_A": "The shortest distance between an atom of the substrate and one of the film.", "interface_dipole_eV": "How far joining raises the film's levels against the substrate's, from where a common vacuum level puts them."}, "search": ["the learned potential PET-MAD, with D3's dispersion, relaxed 32 placings, and has a work of separation of 2.52 J/m² for this one, against its own bare slabs", "GeAsSe ends, before relaxing and in one cell of its face, in As₂Se₂, Ge₃ at 1.6 Å, Ge at 1.8 Å", "NbAs ends, before relaxing and in one cell of its face, in Nb, As at 1.0 Å, Nb at 2.9 Å"], "other_endings": [], "bonding": null, "structure": {"cell_A": [[10.182, 0.0, 0.0], [0.0, 10.189, 0.0], [0.0, 0.0, 48.0]], "symbols": "Se Se As As Ge Ge Ge Ge As As Se Se Se Se As As Ge Ge Ge Ge As As Se Se Se Se As As Ge Ge Ge Ge As As Se Se Se Se As As Ge Ge Ge Ge As As Se Se Se Se As As Ge Ge Ge Ge As As Se Se Se Se As As Ge Ge Ge Ge As As Se Se Se Se As As Ge Ge Ge Ge As As Se Se Se Se As As Ge Ge Ge Ge As As Se Se As Nb As Nb As Nb As Nb As Nb As Nb As Nb As Nb As Nb As Nb As Nb As Nb As Nb As Nb As Nb As Nb As Nb As Nb As Nb As Nb As Nb As Nb As Nb As Nb As Nb As Nb As Nb As Nb As Nb As Nb As Nb As Nb As Nb As Nb As Nb As Nb", "substrate_atoms": 96, "positions_from_the_learned_potential_A": [[4.74, 1.58, 7.45], [2.9, 8.61, 7.45], [0.4, 5.96, 7.72], [2.15, 4.23, 7.72], [3.82, 10.19, 8.93], [1.52, 7.64, 9.12], [1.03, 2.56, 9.12], [3.82, 5.1, 9.33], [0.41, 9.31, 10.53], [2.15, 0.88, 10.52], [4.72, 3.49, 10.8], [2.92, 6.7, 10.8], [0.36, 6.69, 13.42], [2.18, 3.5, 13.42], [4.69, 0.87, 13.66], [2.95, 9.32, 13.66], [1.27, 5.09, 14.91], [3.6, 2.55, 15.09], [4.04, 7.64, 15.09], [1.27, 0.0, 15.26], [4.69, 4.22, 16.51], [2.95, 5.97, 16.51], [0.36, 8.6, 16.75], [2.18, 1.59, 16.75], [4.73, 1.59, 19.35], [2.91, 8.6, 19.35], [0.4, 5.97, 19.58], [2.15, 4.22, 19.58], [3.82, 0.0, 20.83], [1.5, 7.64, 21.01], [1.05, 2.55, 21.01], [3.82, 5.09, 21.18], [0.4, 9.32, 22.43], [2.15, 0.87, 22.43], [4.73, 3.5, 22.67], [2.91, 6.69, 22.67], [0.31, 7.27, 25.48], [1.88, 3.84, 25.35], [4.8, 1.24, 25.83], [3.31, 9.49, 25.39], [1.18, 5.53, 26.92], [3.15, 2.58, 26.93], [4.24, 7.75, 26.81], [1.16, 9.46, 26.82], [3.78, 4.05, 28.7], [2.98, 6.39, 28.38], [9.29, 8.33, 28.82], [1.64, 1.53, 28.59], [9.83, 1.58, 7.45], [7.99, 8.61, 7.45], [5.49, 5.96, 7.72], [7.24, 4.23, 7.72], [8.91, 10.19, 8.93], [6.61, 7.64, 9.12], [6.12, 2.56, 9.12], [8.91, 5.1, 9.33], [5.5, 9.31, 10.53], [7.24, 0.88, 10.52], [9.81, 3.49, 10.8], [8.02, 6.7, 10.8], [5.46, 6.69, 13.42], [7.27, 3.5, 13.42], [9.78, 0.87, 13.66], [8.04, 9.32, 13.66], [6.36, 5.09, 14.91], [8.69, 2.55, 15.09], [9.13, 7.64, 15.09], [6.36, 0.0, 15.26], [9.78, 4.22, 16.51], [8.04, 5.97, 16.51], [5.46, 8.6, 16.75], [7.27, 1.59, 16.75], [9.82, 1.59, 19.35], [8.0, 8.6, 19.35], [5.49, 5.97, 19.58], [7.24, 4.22, 19.58], [8.91, 0.0, 20.83], [6.59, 7.64, 21.01], [6.14, 2.55, 21.01], [8.91, 5.09, 21.18], [5.49, 9.32, 22.43], [7.24, 0.87, 22.43], [9.82, 3.5, 22.67], [8.0, 6.69, 22.67], [5.2, 6.08, 25.44], [7.84, 3.73, 25.43], [9.73, 0.59, 25.38], [7.51, 9.83, 25.83], [7.13, 5.53, 26.74], [9.68, 2.69, 26.74], [8.34, 7.72, 26.69], [6.17, 0.76, 28.01], [0.21, 4.91, 29.12], [6.97, 5.09, 29.16], [5.81, 8.25, 28.59], [8.41, 1.76, 28.72], [0.23, 10.12, 40.55], [1.93, 8.43, 39.59], [1.93, 10.12, 37.59], [0.24, 8.43, 36.58], [1.95, 8.45, 34.61], [0.25, 10.14, 33.59], [0.23, 1.66, 31.63], [8.73, 10.14, 30.65], [0.23, 3.33, 40.55], [1.93, 1.64, 39.59], [1.93, 3.33, 37.59], [0.24, 1.63, 36.58], [1.96, 1.62, 34.61], [0.23, 3.29, 33.67], [0.26, 4.99, 31.84], [8.64, 3.44, 30.67], [0.23, 6.73, 40.55], [1.93, 5.03, 39.59], [1.93, 6.73, 37.59], [0.24, 5.03, 36.58], [1.95, 5.02, 34.62], [0.23, 6.75, 33.67], [0.26, 8.42, 31.68], [8.78, 6.58, 30.69], [7.02, 10.12, 40.55], [8.72, 8.43, 39.59], [8.72, 10.12, 37.59], [7.02, 8.43, 36.58], [8.72, 8.46, 34.63], [7.02, 10.12, 33.58], [6.97, 1.63, 31.63], [5.4, 10.06, 30.52], [7.02, 3.33, 40.55], [8.72, 1.64, 39.59], [8.72, 3.33, 37.59], [7.02, 1.63, 36.58], [8.72, 1.6, 34.63], [7.02, 3.29, 33.67], [7.0, 5.03, 31.87], [5.37, 3.46, 30.63], [7.02, 6.73, 40.55], [8.72, 5.03, 39.59], [8.72, 6.73, 37.59], [7.02, 5.03, 36.58], [8.72, 5.02, 34.64], [7.03, 6.77, 33.67], [7.06, 8.41, 31.64], [5.42, 6.68, 30.67], [3.63, 10.12, 40.55], [5.32, 8.43, 39.59], [5.33, 10.12, 37.59], [3.63, 8.43, 36.58], [5.31, 8.45, 34.61], [3.62, 10.12, 33.53], [3.68, 1.61, 31.52], [1.91, 10.15, 30.64], [3.63, 3.33, 40.55], [5.32, 1.64, 39.59], [5.33, 3.33, 37.59], [3.63, 1.63, 36.58], [5.3, 1.6, 34.61], [3.64, 3.31, 33.56], [3.62, 5.05, 31.66], [1.9, 3.39, 30.56], [3.63, 6.73, 40.55], [5.32, 5.03, 39.59], [5.33, 6.73, 37.59], [3.63, 5.03, 36.58], [5.31, 5.03, 34.62], [3.63, 6.75, 33.58], [3.62, 8.43, 31.52], [1.84, 6.65, 30.69]], "relaxed_positions_A": [[4.74, 1.58, 7.45], [2.9, 8.61, 7.45], [0.4, 5.96, 7.72], [2.15, 4.23, 7.72], [3.82, 10.19, 8.93], [1.52, 7.64, 9.12], [1.03, 2.56, 9.12], [3.82, 5.1, 9.33], [0.41, 9.31, 10.53], [2.15, 0.88, 10.52], [4.72, 3.49, 10.8], [2.92, 6.7, 10.8], [0.36, 6.69, 13.42], [2.18, 3.5, 13.42], [4.69, 0.87, 13.66], [2.95, 9.32, 13.66], [1.27, 5.09, 14.91], [3.6, 2.55, 15.09], [4.04, 7.64, 15.09], [1.27, 0.0, 15.26], [4.69, 4.22, 16.51], [2.95, 5.97, 16.51], [0.36, 8.6, 16.75], [2.18, 1.59, 16.75], [4.73, 1.59, 19.35], [2.91, 8.6, 19.35], [0.4, 5.97, 19.58], [2.15, 4.22, 19.58], [3.82, 0.0, 20.83], [1.5, 7.64, 21.01], [1.05, 2.55, 21.01], [3.82, 5.09, 21.18], [0.4, 9.32, 22.43], [2.15, 0.87, 22.43], [4.73, 3.5, 22.67], [2.91, 6.69, 22.67], [0.31, 7.27, 25.43], [1.89, 3.82, 25.31], [4.87, 1.23, 25.82], [3.33, 9.55, 25.35], [1.17, 5.52, 26.89], [3.21, 2.58, 26.89], [4.26, 7.79, 26.79], [1.17, 9.47, 26.78], [3.73, 4.09, 28.68], [2.94, 6.46, 28.33], [9.41, 8.33, 28.8], [1.69, 1.49, 28.56], [9.83, 1.58, 7.45], [7.99, 8.61, 7.45], [5.49, 5.96, 7.72], [7.24, 4.23, 7.72], [8.91, 10.19, 8.93], [6.61, 7.64, 9.12], [6.12, 2.56, 9.12], [8.91, 5.1, 9.33], [5.5, 9.31, 10.53], [7.24, 0.88, 10.52], [9.81, 3.49, 10.8], [8.02, 6.7, 10.8], [5.46, 6.69, 13.42], [7.27, 3.5, 13.42], [9.78, 0.87, 13.66], [8.04, 9.32, 13.66], [6.36, 5.09, 14.91], [8.69, 2.55, 15.09], [9.13, 7.64, 15.09], [6.36, 0.0, 15.26], [9.78, 4.22, 16.51], [8.04, 5.97, 16.51], [5.46, 8.6, 16.75], [7.27, 1.59, 16.75], [9.82, 1.59, 19.35], [8.0, 8.6, 19.35], [5.49, 5.97, 19.58], [7.24, 4.22, 19.58], [8.91, 0.0, 20.83], [6.59, 7.64, 21.01], [6.14, 2.55, 21.01], [8.91, 5.09, 21.18], [5.49, 9.32, 22.43], [7.24, 0.87, 22.43], [9.82, 3.5, 22.67], [8.0, 6.69, 22.67], [5.25, 6.13, 25.42], [7.78, 3.68, 25.44], [9.7, 0.57, 25.31], [7.52, 9.85, 25.91], [7.14, 5.52, 26.73], [9.71, 2.69, 26.68], [8.38, 7.7, 26.67], [6.19, 0.77, 28.1], [0.24, 4.93, 29.15], [6.96, 5.07, 29.16], [5.83, 8.22, 28.59], [8.42, 1.75, 28.67], [0.21, 10.11, 40.6], [1.91, 8.42, 39.64], [1.91, 10.11, 37.64], [0.22, 8.42, 36.63], [1.92, 8.44, 34.64], [0.23, 10.13, 33.61], [0.21, 1.62, 31.62], [8.7, 10.12, 30.62], [0.21, 3.32, 40.6], [1.91, 1.63, 39.64], [1.91, 3.32, 37.64], [0.22, 1.62, 36.63], [1.95, 1.61, 34.63], [0.21, 3.28, 33.69], [0.24, 4.98, 31.84], [8.64, 3.44, 30.64], [0.21, 6.72, 40.6], [1.91, 5.02, 39.64], [1.91, 6.72, 37.64], [0.22, 5.02, 36.63], [1.93, 5.01, 34.65], [0.21, 6.74, 33.7], [0.24, 8.43, 31.68], [8.76, 6.58, 30.67], [7.0, 10.11, 40.6], [8.7, 8.42, 39.64], [8.7, 10.11, 37.64], [7.01, 8.42, 36.63], [8.71, 8.45, 34.67], [7.01, 10.12, 33.6], [6.96, 1.62, 31.62], [5.37, 10.06, 30.55], [7.0, 3.32, 40.6], [8.7, 1.63, 39.64], [8.7, 3.32, 37.64], [7.01, 1.62, 36.63], [8.7, 1.59, 34.66], [7.01, 3.28, 33.7], [7.01, 5.02, 31.87], [5.38, 3.46, 30.63], [7.0, 6.72, 40.6], [8.7, 5.02, 39.64], [8.7, 6.72, 37.64], [7.01, 5.02, 36.63], [8.7, 5.01, 34.68], [7.01, 6.76, 33.7], [7.06, 8.42, 31.66], [5.42, 6.68, 30.7], [3.61, 10.11, 40.6], [5.31, 8.42, 39.64], [5.31, 10.11, 37.64], [3.61, 8.42, 36.63], [5.29, 8.44, 34.64], [3.61, 10.11, 33.55], [3.66, 1.59, 31.53], [1.91, 10.12, 30.61], [3.61, 3.32, 40.6], [5.31, 1.63, 39.64], [5.31, 3.32, 37.64], [3.61, 1.62, 36.63], [5.29, 1.6, 34.64], [3.62, 3.31, 33.58], [3.6, 5.06, 31.66], [1.89, 3.37, 30.55], [3.61, 6.72, 40.6], [5.31, 5.02, 39.64], [5.31, 6.72, 37.64], [3.61, 5.02, 36.63], [5.29, 5.02, 34.66], [3.61, 6.74, 33.61], [3.59, 8.42, 31.53], [1.81, 6.65, 30.66]], "largest_force_eV_per_A": 0.027}, "notes_on_the_results": {"warnings": ["The joined cell has rearranged, moving an atom of As in GeAsSe by 1.6 Å, and another search could end elsewhere.", "The crystals have begun to react or mix, and the values include that. These atoms have lost at least half of their shortest bonds to their own crystal, and are bonded to the other: 2 As of GeAsSe (from As to Nb).", "Alone, the slab of NbAs has rearranged, moving an atom of Nb by 2.1 Å. Its bare levels are that slab's, and the work is measured against it.", "The new slab is one more start, and not a search of the face's reconstructions, and the second joined cell is one more placing. A lower joined cell would have a higher work, and could have another line-up and dipole. The comparison with measurements had each search's own bare slabs and joined cell, so it doesn't test a work that is found this way.", "The two joined cells are within 0.15 J/m² of each other, so either may form.", "The comparison with measurements had no search of the whole zone, and took every spin–orbit shift from r²SCAN, so it doesn't test how the edges of GeAsSe are found here."], "why_null": "Values of electron_barrier_eV, hole_barrier_eV, shortest_distance_across_A, interface_dipole_eV and bonding that aren't known to be sound are left out."}, "run_times": ["structure search with the learned potential PET-MAD and D3 (168 atoms): 333 s on 16 vCPUs (Intel Xeon).", "r²SCAN+rVV10 potentials and edges of a bulk crystal in our DFT code (24 atoms): 32 s on 16 vCPUs (Intel Xeon).", "HSE06 band edges of a bulk crystal in our DFT code (24 atoms): 33 s on 60 vCPUs (Intel Xeon).", "r²SCAN+rVV10 relaxation of a slab in our DFT code, 3 runs (72 to 168 atoms): 126 to 421 s each on 16 vCPUs (AMD EPYC, Intel Xeon).", "r²SCAN+rVV10 single point of a slab in our DFT code (168 atoms): 267 s on 60 vCPUs (AMD EPYC).", "r²SCAN+rVV10 single point of a slab in our DFT code, 2 runs (72 to 96 atoms): 156 to 330 s each on 16 vCPUs (AMD EPYC, Intel Xeon).", "r²SCAN+rVV10 single point of a slab in our DFT code, 2 runs (168 atoms): 237 to 261 s each on 32 vCPUs (AMD EPYC).", "r²SCAN+rVV10 single point of a slab in our DFT code (96 atoms): 336 s on 16 vCPUs (Intel Xeon).", "r²SCAN+rVV10 single point of a slab in our DFT code, 2 runs (72 atoms): 208 to 552 s each on 8 vCPUs (Intel Xeon).", "potentials and band edges of a bulk crystal in our DFT code, in r²SCAN+rVV10 (24 atoms): 12 s on 16 vCPUs (Intel Xeon).", "r²SCAN+rVV10 relaxation of a slab in our DFT code (72 atoms): 295 s on 8 vCPUs (Intel Xeon).", "search of a film's placings with the learned potential PET-MAD and D3 (168 atoms): 116 s on 16 vCPUs (AMD EPYC).", "r²SCAN+rVV10 relaxation of a slab in our DFT code (168 atoms): 199 s on 16 vCPUs (AMD EPYC).", "HSE06 band edges of GeAsSe, at listed points and over the zone, in our DFT code (24 atoms): 42 s on 16 vCPUs (Intel Xeon)."]}